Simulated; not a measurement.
{"subject": "Diffusion of S in place of Si, with one Si vacancy, along the coincidence interface of Si-terminated NiSi2(111) with O-terminated α-quartz SiO2(0001)", "series": ["Vacancies, alone or with a guest, diffusing along the coincidence interface of Si-terminated NiSi2(111) with O-terminated α-quartz SiO2(0001), in which the moving element changes", "Diffusion of S in place of Si, with one Si vacancy, along interfaces of NiSi2 (fluorite), in which the liner or cap changes"], "method": "Plane-wave PAW r²SCAN, at a cutoff of 540 eV, with no spin–orbit coupling, zero-point energy, tunnelling or entropy. The periodic cell has 179 sites and one defect, 10.1 Å from its images. Its size is fixed, as are the atoms at its second interface, 16.6 Å away through the NiSi2 and 10.9 Å on the other side. The perfect crystal's cell has 96 sites, and meshes that are about as dense. A learned potential proposed the defect's forms and the hops between them, some of several atoms at once, from 4.5 Å into the NiSi2, where heights are negative, to 1.0 Å beyond the interface. Any Si site of the SiO2 in that zone counted as the wire's do. The guest wasn't tried on the other sites of the SiO2 or inside that, where it may lie lower. An optimiser of ours then relaxed on r²SCAN's forces the forms that might be lowest, and the forms and saddles of the lowest routes, aiming at 0.03 eV/Å, on 4 k-points and with a Gaussian smearing of 0.25 eV. Those runs had no spin. It passed by those of the host's hops that the potential, corrected by the case's DFT results, put about 0.3 eV or more under their route's top. For some lesser hop it found only a path that stays under the route's top, and no saddle. Hops in which atoms pass from site to site in a ring round the cell, or that take an antisite about half its width from the rest of the defect, were left out. Each relaxed hop was traced from end to end, in steps that move no atom by more than about 1 Å, so a short one may have no points but its ends and its top. No frequencies were calculated. Each energy is a single point on 24 k-points, with a search for lower electronic states, extrapolated from a smearing of 0.15 eV. There the program solves a few k-points and interpolates to the rest, and the search's trials take a coarser mesh. The other methods are such single points on r²SCAN's deciding structures, on 24 k-points, scaled to their own volume of NiSi2: PBEsol (510 eV, lengths × 1.0007) and RPBE (510 eV, lengths × 1.0174). Lengths, charges and moments are r²SCAN's. A route is a chain of hops that carries S on without end, at least partly along the named direction, and its migration barrier is its highest point over that defect's lowest form. A guest and its vacancy or extra atom travel together, within about half the cell's width, so routes on which they part are left out. Of the host's atoms only Si was sent from site to site, so forms and routes with antisites weren't sought, though any that turned up count. They could raise or lower the barrier. Each migration barrier counts from the lowest state in its own cell, so where the interface binds the mover it can have a higher one than the crystal and still carry more.", "known_errors": "In random cases without a gap, a second search, twice as hard and on another potential, changed the easiest direction's value by 0.03 eV on average (2% of the mean value), and by over 0.1 eV in 4 of 32, and the other direction's by 0.02 eV on average (1% of the mean value), and by over 0.1 eV in 3 of 32. In tests, mostly of metals' grain boundaries, a new search in a cell of about twice the area changed the easiest direction's value by 0.15 eV on average (8% of the mean value), and by over 0.1 eV in 7 of 12, and the other direction's by 0.13 eV on average (6% of the mean value), and by over 0.1 eV in 3 of 11. One ordered boundary or interface at 0 K isn't a real one, which is more disordered and has many routes. ", "lab_check": "This sort missed its lab check, of activation energies along wires' interfaces. Differences between liners or caps were off by 0.39 eV, or 128% of their measured size. Real liners and caps are often amorphous, and ours are crystals.", "clean_interface": {"method": "r²SCAN", "surface_cells_of_wire_and_partner": [7, 4], "angle_between_their_shortest_lattice_vectors_deg": 19.1, "wire_strain_percent": 0, "partner_principal_strains_percent": [2.4, 2.4], "wire_thickness_A": 16.6, "partner_thickness_A": 10.9, "wire_atoms_in_a_full_layer": 21, "wire_atoms_added_at_the_interface": 6, "wires_outer_layers": [{"atoms": 27, "spacing_from_the_partners_first_layer_A": 3.17}], "pairs_across_the_interface": {"Ni-O": {"shortest_A": 3.16}, "Ni-Si": {"shortest_A": 3.82}, "Si-O": {"shortest_A": 1.61, "within_2.12_A": {"pairs_per_nm2": 9.1, "mean_A": 1.64}}, "Si-Si": {"shortest_A": 3.04}}, "a_layer_of_the_wire": "It has 3 planes, over which its values are means. The outermost plane is 1.77 Å from the partner's first layer.", "work_of_separation_J_m2": 5.64, "parted_face": "The faces keep the interface's own arrangement or number of atoms, so they aren't both perfect.", "work_of_adhesion_against_a_perfect_face_J_m2": 4.92, "work_of_parting_one_layer_within_the_wire_J_m2": 2.64, "bonds_that_the_partners_bare_face_formed_A": {"O-O": [1.61, 1.61, 1.61, 1.62]}, "partner": "Every layer of it has distorted, by 0.22 to 0.83 Å.", "found_by": "learned potentials' searches over translations and the number of the wire's formula units, with the lowest forms relaxed in r²SCAN. The orientation and termination were chosen, and the interface was kept sharp.", "antisites": "The clean interface already has Ni on a site of the crystal's Si (4.9 Å from the plane). Sites here are named by their atoms in the clean cell. So a guest or vacancy in such an atom's place is really on the other sublattice, and its binding includes that antisite's removal, while the other element in its place restores the crystal's order."}, "doubts": ["Some of these results are doubtful; see the notes after them."], "in_the_perfect_crystal": [{"defect": "S in place of Si, with one Si vacancy", "searched": {"PET-MAD": {"starts": 109, "forms": 13, "paths": 83}, "r²SCAN": {"forms": 2, "paths": 2, "further_tops_looked_at": 6}}, "forms": [{"form": "A", "S": {"neighbours_A": {"Ni": [2.29, 2.29, 2.46, 2.47]}, "next_atom_beyond_those_A": 2.76, "Voronoi_volume_A3": 16.4, "from_the_nearest_Si_site_A": 0.22, "Bader_charge_e": -0.58}, "emptiest_Si_site_before_it_was_emptied": {"neighbours_A": {"Ni": [2.33, 2.33, 2.33, 2.33], "Si": [2.69, 2.69, 2.69, 2.69, 2.69, 2.69]}, "next_atom_beyond_those_A": 3.81, "Voronoi_volume_A3": 14.0}, "nearest_atom_to_that_site_now_A": 2.41, "S_to_that_A": 2.47, "over_the_lowest_form_eV": {"r²SCAN": 0.0}}, {"form": "B", "S": {"neighbours_A": {"Ni": [2.29, 2.37, 2.37, 2.37], "Si": [2.76, 2.76, 2.77, 2.78, 2.78, 2.78]}, "next_atom_beyond_those_A": 3.78, "Voronoi_volume_A3": 14.9, "from_the_nearest_Si_site_A": 0.03, "Bader_charge_e": -0.57}, "emptiest_Si_site_before_it_was_emptied": {"neighbours_A": {"Ni": [2.33, 2.33, 2.33, 2.33], "Si": [2.69, 2.69, 2.69, 2.69, 2.69, 2.69]}, "next_atom_beyond_those_A": 3.81, "Voronoi_volume_A3": 14.0}, "nearest_atom_to_that_site_now_A": 2.43, "S_to_that_A": 3.79, "over_the_lowest_form_eV": {"r²SCAN": 0.52}}], "main_hops": [{"hop": 1, "between_forms": ["A", "A"], "atoms_that_move_A": [["S", 2.25]], "S_at_the_top": {"neighbours_A": {"Ni": [2.17, 2.18]}, "next_atom_beyond_those_A": 2.6, "Voronoi_volume_A3": 16.7, "Bader_charge_e": -0.73}, "top_over_its_two_ends_eV": {"r²SCAN": [0.58, 0.58]}, "top_over_the_lowest_form_eV": {"r²SCAN": 0.58}}, {"hop": 2, "between_forms": ["B", "A"], "atoms_that_move_A": [["Si", 2.51]], "Si_at_the_top": {"neighbours_A": {"Ni": [2.14, 2.15]}, "next_atom_beyond_those_A": 2.72, "Voronoi_volume_A3": 17.3, "Bader_charge_e": 0.62}, "top_over_its_two_ends_eV": {"r²SCAN": [1.04, 1.56]}, "top_over_the_lowest_form_eV": {"r²SCAN": 1.56}}], "lowest_route_in_any_direction": {"hops_in_a_repeat": 10, "repeat_A": 5.38, "highest_hop": 2, "migration_barrier_eV": {"r²SCAN": 1.56, "PBEsol": 1.4, "RPBE": 1.36}}}], "at_the_interface": [{"defect": "S in place of Si, with one Si vacancy", "searched": {"PET-MAD": {"starts": 714, "forms": 417, "paths": 285}, "r²SCAN": {"forms": 42, "paths": 9, "further_tops_looked_at": 42}}, "forms": [{"form": "A", "S": {"height_A": -1.3, "neighbours_A": {"Si": [2.17], "Ni": [2.36, 2.39]}, "next_atom_beyond_those_A": 2.84, "Voronoi_volume_A3": 21.0, "from_the_nearest_Si_site_A": 1.28, "Bader_charge_e": -0.98}, "emptiest_Si_site_before_it_was_emptied": {"height_A": -0.68, "neighbours_A": {"Si": [2.36, 2.38, 2.4, 2.42], "Ni": [2.41]}, "next_atom_beyond_those_A": 3.05, "Voronoi_volume_A3": 16.7}, "nearest_atom_to_that_site_now_A": 1.5, "S_to_that_A": 1.5, "host_atoms_well_off_their_sites": 2, "over_the_lowest_form_eV": {"r²SCAN": 0.0}}, {"form": "B", "S": {"height_A": -1.89, "neighbours_A": {"Si": [2.28], "Ni": [2.32, 2.33, 2.36]}, "next_atom_beyond_those_A": 2.85, "Voronoi_volume_A3": 17.9, "from_the_nearest_Si_site_A": 0.31, "Bader_charge_e": -0.85}, "emptiest_Si_site_before_it_was_emptied": {"height_A": -2.08, "neighbours_A": {"Ni": [2.25, 2.3, 2.32, 2.36], "Si": [2.59, 2.66, 2.71, 2.81]}, "next_atom_beyond_those_A": 3.28, "Voronoi_volume_A3": 15.9}, "nearest_atom_to_that_site_now_A": 2.32, "S_to_that_A": 3.69, "over_the_lowest_form_eV": {"r²SCAN": 1.2}}, {"form": "C", "S": {"height_A": -1.65, "neighbours_A": {"Ni": [2.19, 2.31, 2.39], "Si": [2.42]}, "next_atom_beyond_those_A": 3.06, "Voronoi_volume_A3": 18.0, "from_the_nearest_Si_site_A": 0.85, "Bader_charge_e": -0.67}, "emptiest_Si_site_before_it_was_emptied": {"height_A": -2.2, "neighbours_A": {"Ni": [2.31, 2.32, 2.35], "Si": [2.38, 2.62, 2.65, 2.66]}, "next_atom_beyond_those_A": 3.49, "Voronoi_volume_A3": 17.2}, "nearest_atom_to_that_site_now_A": 2.3, "S_to_that_A": 3.08, "over_the_lowest_form_eV": {"r²SCAN": 1.49}}, {"form": "D", "S": {"height_A": -1.89, "neighbours_A": {"Ni": [2.17, 2.22], "Si": [2.37]}, "next_atom_beyond_those_A": 3.0, "Voronoi_volume_A3": 19.0, "from_the_nearest_Si_site_A": 1.05, "Bader_charge_e": -0.73}, "emptiest_Si_site_before_it_was_emptied": {"height_A": -3.59, "neighbours_A": {"Ni": [2.29, 2.31, 2.35, 2.36], "Si": [2.55, 2.59, 2.65, 2.66, 2.72, 2.78]}, "next_atom_beyond_those_A": 3.74, "Voronoi_volume_A3": 13.6}, "nearest_atom_to_that_site_now_A": 2.02, "S_to_that_A": 2.02, "over_the_lowest_form_eV": {"r²SCAN": 1.63}}, {"form": "E", "S": {"height_A": -2.04, "neighbours_A": {"Ni": [2.23, 2.29, 2.33, 2.61], "Si": [2.61, 2.86, 2.87]}, "next_atom_beyond_those_A": 3.23, "Voronoi_volume_A3": 17.9, "from_the_nearest_Si_site_A": 0.15, "Bader_charge_e": -0.66}, "emptiest_Si_site_before_it_was_emptied": {"height_A": -3.6, "neighbours_A": {"Ni": [2.35, 2.35, 2.39, 2.41, 2.41], "Si": [2.61, 2.66, 2.75, 2.77, 2.92]}, "next_atom_beyond_those_A": 3.49, "Voronoi_volume_A3": 14.0}, "nearest_atom_to_that_site_now_A": 2.36, "S_to_that_A": 2.64, "over_the_lowest_form_eV": {"r²SCAN": 2.13}}], "main_hops": [{"hop": 1, "between_forms": ["B", "C"], "atoms_that_move_A": [["S", 2.99]], "S_at_the_top": {"height_A": -1.48, "neighbours_A": {"Ni": [2.1], "Si": [2.27]}, "next_atom_beyond_those_A": 2.73, "Voronoi_volume_A3": 19.2, "Bader_charge_e": -0.85}, "top_over_its_two_ends_eV": {"r²SCAN": [1.13, 0.83]}, "top_over_the_lowest_form_eV": {"r²SCAN": 2.33}}, {"hop": 2, "between_forms": ["D", "E"], "atoms_that_move_A": [["Si", 2.75], ["Si", 2.64], ["S", 0.96]], "S_at_the_top": {"height_A": -1.75, "neighbours_A": {"Ni": [2.3, 2.34, 2.35, 2.39]}, "next_atom_beyond_those_A": 2.73, "Voronoi_volume_A3": 17.0, "Bader_charge_e": -0.64}, "top_over_its_two_ends_eV": {"r²SCAN": [1.45, 0.96]}, "top_over_the_lowest_form_eV": {"r²SCAN": 3.09}}], "lowest_route_along_[-101]": {"hops_in_a_repeat": 16, "repeat_A": {"[-101]": 1.9, "[1-21]": 9.89}, "highest_hop": 2, "migration_barrier_eV": {"r²SCAN": 3.09, "PBEsol": 3.07, "RPBE": 2.63}}, "lowest_route_along_[1-21]": {"hops_in_a_repeat": 16, "repeat_A": {"[-101]": 1.9, "[1-21]": 9.89}, "highest_hop": 2, "migration_barrier_eV": {"r²SCAN": 3.09, "PBEsol": 3.07, "RPBE": 2.63}}}], "result": {"in the perfect crystal": {"migration_barrier_eV": {"r²SCAN": 1.56, "PBEsol": 1.4, "RPBE": 1.36}}, "along [-101]": {"migration_barrier_eV": {"r²SCAN": 3.09, "PBEsol": 3.07, "RPBE": 2.63}}, "along [1-21]": {"migration_barrier_eV": {"r²SCAN": 3.09, "PBEsol": 3.07, "RPBE": 2.63}}, "easiest_top_over_the_lowest_state_in_the_perfect_crystal_eV": {"r²SCAN": 1.85, "PBEsol": 1.7, "RPBE": 1.36}, "easiest_direction_less_the_perfect_crystal_eV": {"r²SCAN": 1.53, "PBEsol": 1.67, "RPBE": 1.26}, "with_the_segregation_energy_counted": {"about": "That difference plus the segregation energy is the change in the activation energy of the flux that this defect carries, while it's dilute and in equilibrium with the perfect crystal. A strongly bound one soon fills its sites, and then gains less. Another defect may carry more.", "easiest_direction_less_the_perfect_crystal_eV": {"r²SCAN": 0.29, "PBEsol": 0.3, "RPBE": 0.0}, "agreement": "In r²SCAN and PBEsol that flux has a higher activation energy along the interface. In RPBE the difference is within 0.05 eV of zero. They span 0.30 eV, or 100% of the largest."}, "log10_rates": {"about": "The common logarithm of (kT/h) exp(−E/kT), per second, with that migration barrier as E. The prefactor is assumed, and entropies and correlation are left out, so it may be off by a few powers of ten. It's for a defect that is already there.", "at_100_C": {"easiest direction": {"r²SCAN": -28.8, "PBEsol": -28.6, "RPBE": -22.6, "spread": 6.2}, "perfect crystal": {"r²SCAN": -8.2, "PBEsol": -6.0, "RPBE": -5.5, "spread": 2.7}}, "at_400_C": {"easiest direction": {"r²SCAN": -10.0, "PBEsol": -9.8, "RPBE": -6.5, "spread": 3.5}, "perfect crystal": {"r²SCAN": 1.5, "PBEsol": 2.7, "RPBE": 3.0, "spread": 1.5}}}}, "structures": {"of": "S in place of Si, with one Si vacancy, at the interface, relaxed in r²SCAN", "cell_A": [[9.52, 3.2978, 0.0], [-7.616, 6.5957, 0.0], [-0.1953, -0.3357, 27.5296]], "interface_at_z_A": 13.76, "symbols": "Ni Ni Ni Ni Ni Ni Ni O O O O O O O O Si Si Si Si Si Si Si Si Si Si Si Si Si Si Si Si Si Si Ni Ni Ni Ni Ni Ni Ni Ni Ni Ni Ni Ni Ni Ni Ni Ni Ni Ni Ni Ni Ni Ni Ni Ni Ni Ni Ni Ni O O O O O O O O O O O O O O O O O O O O O O O O O O O O O O O O O O O O O O O O Ni Ni Si Si Si Si Si Si Si Si Si Si Si Si Si Si Si Si Si Si Si Si Si Si Si Si Si Si Si Si Si Si Si Si Si Si Si Si Si Si Si Si Si Si Si Si Si Si Si Si Si Si Si Si Si Si Si Si Si Si Si Si Si Si Si Si Si Si Si Si Si Si Si Si Si Si S", "lowest_form_A": [[-1.74, 1.22, 26.25], [-3.65, 4.5, 26.31], [2.08, 1.29, 26.14], [0.28, 4.61, 26.12], [-1.82, 7.69, 25.91], [4.02, 4.52, 26.15], [2.06, 7.89, 26.2], [3.27, 1.29, 23.21], [-1.68, 4.64, 23.58], [7.64, 2.52, 23.68], [2.84, 5.8, 23.77], [3.87, 3.5, 24.17], [0.03, 6.48, 23.38], [-0.31, 2.35, 23.74], [-5.04, 5.41, 23.82], [0.15, 2.38, 25.32], [-0.93, 5.78, 24.53], [3.78, 1.88, 24.68], [2.15, 5.79, 25.29], [0.15, 8.96, 25.32], [5.96, 5.67, 25.54], [-5.51, 5.62, 25.4], [-1.65, 3.48, 26.82], [-3.66, 6.7, 26.82], [2.12, 3.44, 26.84], [0.16, 6.78, 26.8], [5.87, 3.31, 26.74], [3.95, 6.72, 26.77], [0.19, 0.18, 26.76], [-4.75, 6.44, 22.61], [-1.24, 3.28, 22.79], [-0.02, 7.9, 22.6], [3.39, 4.51, 22.95], [0.36, 0.44, 1.74], [-1.51, 3.72, 1.73], [-3.47, 7.03, 1.73], [2.27, 3.73, 1.76], [0.33, 7.04, 1.68], [6.06, 3.68, 1.65], [4.17, 6.98, 1.65], [-5.41, 5.83, 4.82], [0.33, 2.59, 4.83], [-1.58, 5.89, 4.79], [4.15, 2.55, 4.81], [2.21, 5.9, 4.8], [0.3, 9.18, 4.79], [6.03, 5.88, 4.75], [-3.37, 4.78, 7.86], [2.17, 1.36, 7.84], [0.32, 4.76, 7.92], [-1.59, 7.99, 7.99], [4.09, 4.6, 7.74], [2.04, 8.09, 7.98], [-1.66, 1.45, 7.83], [-1.68, 3.42, 10.98], [-3.55, 6.78, 10.93], [2.26, 3.68, 10.77], [0.24, 6.91, 11.3], [5.84, 3.6, 10.86], [4.01, 6.97, 11.31], [0.24, 0.38, 10.99], [4.62, 2.31, 14.94], [0.51, 5.09, 14.44], [-0.16, -0.03, 14.56], [5.41, 6.71, 14.55], [2.16, 3.0, 14.53], [-1.21, 7.05, 14.51], [7.04, 4.56, 14.66], [2.9, 7.44, 14.44], [-3.32, 6.53, 16.14], [0.26, 3.17, 16.27], [1.25, 8.09, 16.38], [5.04, 4.86, 16.39], [2.36, 4.84, 16.38], [-1.39, 8.14, 16.84], [-2.37, 3.2, 16.46], [-5.88, 5.95, 16.23], [2.73, 1.09, 17.93], [-0.81, 4.89, 17.85], [7.72, 3.22, 18.06], [3.7, 6.18, 18.21], [3.7, 3.53, 18.26], [0.3, 7.21, 18.61], [-0.99, 2.35, 18.53], [-4.35, 5.1, 18.18], [4.32, 1.59, 19.97], [0.91, 5.05, 19.9], [-0.48, 0.4, 20.24], [-4.33, 3.5, 20.32], [1.84, 2.6, 19.9], [-1.59, 6.07, 20.0], [6.56, 4.6, 20.03], [3.03, 8.22, 19.7], [-3.5, 6.12, 21.64], [-0.32, 3.43, 21.45], [1.26, 8.07, 21.63], [4.62, 4.8, 21.93], [2.16, 3.97, 22.07], [-1.43, 7.96, 21.79], [-2.63, 2.65, 22.27], [-6.13, 6.48, 21.78], [3.97, 4.74, 12.45], [4.13, 6.9, 8.72], [2.26, 1.55, 0.87], [0.39, 4.84, 0.86], [-1.58, 8.09, 0.74], [4.16, 4.78, 0.86], [2.25, 8.14, 0.9], [-1.55, 1.53, 0.94], [-3.42, 4.85, 0.97], [0.37, 2.62, 2.48], [-1.55, 5.93, 2.45], [4.16, 2.61, 2.46], [2.24, 5.94, 2.44], [0.35, 9.21, 2.44], [6.08, 5.89, 2.41], [-5.37, 5.89, 2.45], [-3.5, 6.96, 4.03], [2.24, 3.68, 4.05], [0.32, 6.99, 3.99], [6.03, 3.68, 3.98], [4.12, 6.97, 3.99], [0.31, 0.39, 4.05], [-1.56, 3.7, 4.03], [2.22, 1.43, 5.56], [0.33, 4.8, 5.61], [-1.58, 8.05, 5.62], [4.12, 4.78, 5.5], [2.19, 8.07, 5.64], [-1.61, 1.49, 5.55], [-3.48, 4.77, 5.57], [-1.55, 5.86, 7.13], [4.1, 2.44, 7.13], [2.28, 5.92, 7.22], [0.25, 9.15, 7.13], [5.9, 5.9, 7.18], [-5.43, 5.66, 7.26], [0.28, 2.54, 7.15], [-3.54, 6.92, 8.67], [2.2, 3.58, 8.56], [0.28, 6.89, 8.86], [5.97, 3.62, 8.6], [3.96, 2.39, 11.66], [0.25, 0.36, 8.7], [-1.58, 3.6, 8.7], [0.22, 4.67, 10.29], [-1.66, 7.94, 10.38], [4.05, 4.92, 10.01], [2.19, 8.02, 10.33], [-1.72, 1.3, 10.14], [-3.67, 4.57, 10.17], [2.16, 1.43, 10.22], [-1.78, 5.57, 11.73], [3.66, 3.07, 13.87], [2.08, 5.72, 11.72], [7.78, 2.57, 11.78], [5.92, 5.74, 11.6], [4.06, 6.65, 13.59], [1.31, 4.05, 15.41], [-2.26, 7.63, 15.59], [6.16, 5.64, 15.52], [2.4, 8.66, 15.4], [-4.59, 6.32, 17.13], [-0.99, 3.39, 17.29], [0.08, 8.32, 17.47], [3.7, 4.84, 17.32], [3.15, 2.21, 19.03], [-0.29, 5.79, 19.1], [7.95, 4.3, 19.23], [4.29, 7.39, 19.11], [1.15, 3.74, 20.84], [-2.46, 7.11, 20.86], [5.82, 5.54, 21.13], [2.27, 9.07, 20.85], [-0.38, 6.1, 13.49], [8.19, 3.94, 13.66], [-5.46, 5.86, 11.74], [-0.32, 2.14, 12.47]], "top_of_the_easiest_route_A": [[-1.74, 1.22, 26.25], [-3.65, 4.5, 26.31], [2.08, 1.29, 26.14], [0.28, 4.61, 26.12], [-1.82, 7.69, 25.91], [4.02, 4.52, 26.15], [2.06, 7.89, 26.2], [3.27, 1.29, 23.21], [-1.68, 4.64, 23.58], [7.64, 2.52, 23.68], [2.84, 5.8, 23.77], [3.87, 3.5, 24.17], [0.03, 6.48, 23.38], [-0.31, 2.35, 23.74], [-5.04, 5.41, 23.82], [0.15, 2.38, 25.32], [-0.93, 5.78, 24.53], [3.78, 1.88, 24.68], [2.15, 5.79, 25.29], [0.15, 8.96, 25.32], [5.96, 5.67, 25.54], [-5.51, 5.62, 25.4], [-1.65, 3.48, 26.82], [-3.66, 6.7, 26.82], [2.12, 3.44, 26.84], [0.16, 6.78, 26.8], [5.87, 3.31, 26.74], [3.95, 6.72, 26.77], [0.19, 0.18, 26.76], [-4.75, 6.44, 22.61], [-1.24, 3.28, 22.79], [-0.02, 7.9, 22.6], [3.39, 4.51, 22.95], [0.4, 0.49, 1.7], [-1.46, 3.78, 1.72], [-3.41, 7.09, 1.7], [2.31, 3.77, 1.72], [0.37, 7.09, 1.67], [6.1, 3.74, 1.62], [4.22, 7.04, 1.63], [-5.3, 5.97, 4.73], [0.41, 2.68, 4.81], [-1.5, 5.97, 4.78], [4.22, 2.67, 4.75], [2.3, 5.98, 4.7], [0.37, 9.29, 4.71], [6.12, 5.98, 4.72], [-3.34, 4.9, 7.83], [2.33, 1.57, 7.84], [0.51, 4.92, 7.87], [-1.53, 8.2, 7.87], [4.23, 4.79, 7.69], [2.27, 8.31, 7.62], [-1.52, 1.61, 7.81], [-1.64, 3.73, 10.79], [-3.47, 6.98, 10.91], [2.24, 3.87, 10.86], [0.36, 7.1, 11.08], [5.96, 3.82, 10.84], [4.16, 6.97, 11.49], [0.38, 0.54, 10.83], [4.61, 1.99, 14.72], [0.45, 5.06, 14.65], [-0.18, 0.11, 14.56], [5.28, 6.56, 14.8], [2.23, 3.03, 14.6], [-1.9, 6.15, 14.83], [6.81, 4.22, 14.87], [2.91, 7.56, 14.51], [-3.99, 6.62, 16.21], [0.27, 3.01, 16.34], [0.76, 8.08, 16.01], [4.94, 4.66, 16.57], [2.27, 4.8, 16.53], [-1.72, 7.84, 16.86], [-2.38, 2.98, 16.51], [-6.45, 5.83, 16.64], [2.41, 0.73, 18.4], [-0.89, 4.66, 17.95], [7.45, 3.02, 18.02], [3.66, 5.8, 18.53], [3.51, 3.16, 18.15], [0.28, 7.03, 18.35], [-1.02, 2.09, 18.52], [-4.52, 4.78, 18.08], [4.24, 1.58, 20.08], [0.89, 5.08, 19.92], [-0.44, 0.13, 20.06], [-4.13, 3.38, 20.3], [1.73, 2.59, 20.01], [-1.61, 6.13, 19.92], [6.61, 4.37, 20.13], [3.1, 7.95, 19.87], [-3.47, 6.08, 21.68], [-0.37, 3.49, 21.44], [1.29, 8.02, 21.69], [4.62, 4.76, 21.93], [2.13, 4.0, 22.1], [-1.42, 7.96, 21.78], [-2.6, 2.55, 22.32], [-6.12, 6.47, 21.74], [4.11, 4.72, 12.49], [4.05, 7.03, 8.85], [2.3, 1.59, 0.86], [0.43, 4.89, 0.85], [-1.54, 8.14, 0.72], [4.2, 4.82, 0.84], [2.29, 8.19, 0.9], [-1.5, 1.58, 0.92], [-3.36, 4.9, 0.96], [0.42, 2.67, 2.46], [-1.5, 5.98, 2.45], [4.21, 2.67, 2.42], [2.29, 5.98, 2.38], [0.39, 9.28, 2.39], [6.13, 5.95, 2.39], [-5.31, 5.97, 2.39], [-3.39, 7.07, 4.0], [2.31, 3.76, 4.01], [0.39, 7.08, 3.98], [6.1, 3.78, 3.94], [4.22, 7.07, 3.96], [0.4, 0.49, 4.01], [-1.48, 3.78, 4.02], [2.32, 1.55, 5.55], [0.43, 4.9, 5.57], [-1.49, 8.17, 5.57], [4.22, 4.88, 5.46], [2.29, 8.19, 5.43], [-1.52, 1.58, 5.54], [-3.4, 4.88, 5.55], [-1.42, 6.02, 7.16], [4.22, 2.64, 7.08], [2.42, 6.05, 7.09], [0.36, 9.28, 7.09], [6.04, 6.02, 7.12], [-5.27, 5.91, 7.16], [0.42, 2.68, 7.14], [-3.37, 7.06, 8.64], [2.28, 1.59, 10.18], [0.27, 4.91, 10.18], [6.1, 3.78, 8.59], [4.13, 2.56, 11.56], [0.4, 0.45, 8.6], [-1.47, 3.81, 8.55], [2.36, 3.76, 8.59], [-1.5, 8.16, 10.26], [4.14, 5.05, 10.01], [1.38, 7.02, 9.12], [-1.56, 1.5, 10.14], [-3.69, 4.72, 10.17], [-1.53, 5.94, 11.64], [3.72, 3.09, 13.93], [0.36, 2.69, 11.55], [7.98, 2.8, 11.71], [6.14, 5.91, 11.75], [4.06, 6.7, 13.71], [1.29, 3.98, 15.53], [-2.65, 7.31, 15.66], [6.05, 5.42, 15.68], [2.14, 8.68, 15.41], [-5.03, 6.14, 17.33], [-1.01, 3.17, 17.34], [-0.2, 8.16, 17.3], [3.59, 4.61, 17.46], [2.98, 2.02, 19.17], [-0.33, 5.71, 19.05], [7.89, 4.04, 19.19], [4.3, 7.13, 19.2], [1.11, 3.79, 20.88], [-2.47, 7.09, 20.88], [5.89, 5.41, 21.17], [2.32, 8.94, 20.86], [-1.0, 5.22, 13.88], [8.04, 4.03, 13.78], [-5.48, 5.9, 11.47], [-1.4, 3.04, 13.09], [2.11, 5.86, 12.01]]}, "notes_on_the_results": {"doubts": ["For S in place of Si, with one Si vacancy, at the interface: in its lowest form the two sides have sheared by 0.5 Å, which one defect couldn't do to a wide interface, so its energy depends on the cell's coverage.", "For S in place of Si, with one Si vacancy, at the interface: the host can rebuild around it into a structure that is 0.14 eV lower in r²SCAN, at the relaxations' settings. That was set aside, so its forms here are only metastable, and a route through rebuilt ones might have a lower top.", "At the interface a lone Si vacancy's lowest form has antisites in r²SCAN. Those weren't sought systematically beside the guest, so the pair may be only metastable, and its values don't compare with that vacancy's."]}, "run_times": ["search for forms and paths on the learned potential PET-MAD (178 atoms): 17,908 s on 16 vCPUs (AMD EPYC).", "r²SCAN relaxations of forms, paths and saddles in the DFT code, 15 runs (178 atoms): 23 to 321 s each on one H100.", "force constants on the learned potential PET-MAD, from which DFT's optimiser starts, 11 runs (178 atoms): 61 to 709 s each on 8 vCPUs (AMD EPYC, Intel Xeon).", "search for forms and paths on the learned potential PET-MAD, 15 runs (95 to 178 atoms): 2 to 2,241 s each on 8 vCPUs (AMD EPYC, Intel Xeon).", "r²SCAN single point, with a search for lower electronic states, in the DFT code, 7 runs (178 atoms): 45 to 58 s each on one H100.", "PBEsol stresses of the perfect crystal, for its lattice, in the DFT code (3 atoms): 6 s on 16 vCPUs (AMD EPYC).", "PBEsol single point, with a search for lower electronic states, in the DFT code, 2 runs (178 atoms): 24 s each on one H100.", "RPBE stresses of the perfect crystal, for its lattice, in the DFT code (3 atoms): 6 s on 16 vCPUs (AMD EPYC).", "RPBE single point, with a search for lower electronic states, in the DFT code, 2 runs (178 atoms): 28 to 30 s each on one H100.", "r²SCAN single point, with a search for lower electronic states, in the DFT code (179 atoms): 611 s on 16 vCPUs (AMD EPYC).", "PBEsol single point, with a search for lower electronic states, in the DFT code (179 atoms): 1,448 s on 16 vCPUs (Intel Xeon).", "RPBE single point, with a search for lower electronic states, in the DFT code (179 atoms): 402 s on 16 vCPUs (Intel Xeon).", "r²SCAN relaxations of forms, paths and saddles in the DFT code, 6 runs (95 atoms): 152 to 1,217 s each on 8 vCPUs (AMD EPYC, AMD EPYC 9755).", "r²SCAN single point, with a search for lower electronic states, in the DFT code, 5 runs (95 to 96 atoms): 523 to 709 s each on 8 vCPUs (AMD EPYC, AMD EPYC 9755, Intel Xeon).", "PBEsol single point, with a search for lower electronic states, in the DFT code, 3 runs (95 to 96 atoms): 292 to 457 s each on 8 vCPUs (AMD EPYC, AMD EPYC 9755, Intel Xeon Platinum 8488C).", "RPBE single point, with a search for lower electronic states, in the DFT code, 3 runs (95 to 96 atoms): 330 to 414 s each on 8 vCPUs (AMD EPYC, AMD EPYC 9755)."]}